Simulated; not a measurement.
{"material": "Pnma NiSi(111) on P-4m2 CdZnTe₂(100) [zincblende (110)]", "family": "metals on semiconductors and insulators", "design": {"substrate": "CdZnTe2", "film": "NiSi", "fit": 1}, "method": "One abrupt interface between two stoichiometric slabs in vacuum, at 0 K, with the film strained to the substrate. Indices are on the axes of each space group's standard setting. Each crystal was relaxed beforehand in r²SCAN+rVV10 in VASP. The learned potential PET-MAD ranked its faces and endings, and with D3 chose the arrangement, and but for magnetic metals and some other magnets set the film's thinning and inner displacements and each slab's far face, which DFT holds as they are. r²SCAN+rVV10 in our DFT code (PAW, 480 eV, dipole correction) relaxed up to 6 Å on each side of the interface, and the same atoms of each slab alone, for up to three pairs of endings. The values are those of the pair with the highest work of separation less the cost of its two cuts, which is the potential's less what the bare slabs gain in DFT. Band edges are those of the unstrained bulk crystals in HSE06, plus any spin–orbit shift from r²SCAN in VASP, lined up by the atoms' potentials in each slab's middle, and followed to the interface along any field there.", "check_against_measurements": {"summary": "The barriers were compared with published measurements on 249 pairs, whatever face was measured and with a pair's two barriers related by its measured gap, and were 0.45 eV off for electrons and 0.53 for holes (root mean square), with the largest misses on wide gaps. Their differences between two substrates under one metal beat predicting none, though for electrons only narrowly without the gaps of over 5 eV, but those between two metals on one substrate didn't: they were 0.44 eV off against 0.38, though 70% of those measured at 0.2 eV or more had the right sign. The works were compared with those of 62 pairs, mostly from liquid drops on ceramics or glass and then raised by 28% (the median by which the solid metals' calculated surface energies exceed their liquids' measured surface tensions), and were 0.76 J/m² too high on average, most of all on nitrides, SiC and diamond, and their differences were worse than predicting none (1.04 against 0.54 J/m²). The dipole is unchecked. Where two metals' barriers were calculated to differ by 0.65 eV or more, the measured difference was typically a third of that, so a ranking of metals is the calculation's, and may not hold in real contacts. The 25 electron barriers that were calculated at 0.6 eV or less, with 1.5 eV or more for holes, were 0.5 eV too low on average. About a fifth of the library was added after this comparison: most of its magnets, ordered alloys and semimetals, every crystal of over 24 atoms, and those with Pr, Nd or a noble gas. Eleven electron barriers with those metals, seven of them Cr's, were then 0.77 eV off, or 0.43 without Cr on BN, which was 2.2 eV too low. Three more were stopped unfinished.", "properties": {"electron barrier": {"bar": "missed, with an error in a change of substrate of 0.63 eV, against a bar of 0.40 and 1.31 for predicting no change", "least_change_taken_as_resolved": "0.65 eV"}, "hole barrier": {"bar": "missed, with an error in a change of substrate of 0.80 eV, against a bar of 0.40 and 1.71 for predicting no change", "least_change_taken_as_resolved": "0.8 eV"}}, "failed": {"a barrier's change between two metals on one substrate": "an error of 0.44 eV, against a bar of 0.40 and 0.38 for predicting no change", "work of separation": "an error in a change of 1.04 J/m², against a bar of 0.45 and 0.54 for predicting no change"}}, "known_limit": "Against measurements of liquid metals on crystals with a gap, this method's works of separation did worse than predicting no change. They are those of ideal, clean faces, and can be many times the measured ones, above all on diamond, SiC and nitrides.", "warnings": ["Under this face, CdZnTe₂'s ordered cell has planes with unlike shares of Cd and Zn, where a random alloy's are alike. So its bare levels and the values belong to this ordering and ending, and needn't be the alloy's.", "CdZnTe₂ is a small ordered cell, which stands for a crystal whose mixed atoms are usually disordered. Its gap and band edges may differ from a random one's by a few tenths of an eV.", "Nothing tests how far the two crystals would react in time, or whether this interface could be grown. Other faces, endings or oxygen contents can give very different values."], "caution": "Some of these results are doubtful; see the notes after them.", "substrate": {"formula": "CdZnTe2", "space_group": "P-4m2", "lattice_lengths_A": [4.431, 4.431, 6.381], "face": "(100)", "cells_in_the_ending": 1, "outer_planes_before_relaxing": "CdTe, ZnTe at 2.2 Å", "on_the_relaxed_bare_face": "each element's outermost atom lies at a depth of 0.0 Å for Te, 0.7 Å for Cd and 2.3 Å for Zn", "hse06_gap_eV": 1.53, "r2scan_rvv10_gap_without_spin_orbit_coupling_eV": 1.36, "spin_orbit_coupling_included": true, "bare_ionisation_energy_eV": 5.32, "bare_electron_affinity_eV": 3.79}, "film": {"formula": "NiSi", "space_group": "Pnma", "lattice_lengths_A": [5.109, 3.329, 5.567], "face": "(111)", "cells_in_the_ending": 1, "outer_planes_before_relaxing": "Ni₂, NiSi at 1.1 Å, NiSi₂ at 1.4 Å, Si at 1.8 Å", "on_the_relaxed_bare_face": "each element's outermost atom lies at a depth of 0.0 Å for Ni and 0.6 Å for Si", "note": "The lattice lengths are the unstrained crystal's, and the bare levels the strained film's.", "bare_work_function_eV": 4.57}, "fit": "3 cells of NiSi(111) on 4 of CdZnTe₂(100), with [10-1] along [011], in 113.1 Å² and 200 atoms; the film is strained by +3.3% and −3.9% in the plane and +0.4% along its normal", "values": {"electron_barrier_eV": 0.69, "hole_barrier_eV": 0.84, "work_of_separation_J_per_m2": 1.35, "shortest_distance_across_A": 2.44, "interface_dipole_eV": 0.09}, "standard_errors": {}, "definitions": {"electron_barrier_eV": "The substrate's conduction edge less the Fermi level.", "hole_barrier_eV": "The Fermi level less the substrate's valence edge.", "work_of_separation_J_per_m2": "The energy to part the interface into two relaxed slabs, with the film still strained.", "shortest_distance_across_A": "The shortest distance between an atom of the substrate and one of the film.", "interface_dipole_eV": "How far joining raises the film's levels against the substrate's, from where a common vacuum level puts them."}, "search": ["the learned potential PET-MAD, with D3's dispersion, relaxed 96 placings of 6 pairs of endings, and has a work of separation of 1.37 J/m² for this one", "CdZnTe₂ ends, before relaxing and in one cell of its face, in CdTe, ZnTe at 2.2 Å", "NiSi ends, before relaxing and in one cell of its face, in Ni₂, NiSi at 1.1 Å, NiSi₂ at 1.4 Å, Si at 1.8 Å", "CdZnTe₂'s indices are on its ordered cell's axes, and its (100) is the (110) face of its parent zincblende"], "other_endings": ["in the same DFT with CdZnTe₂ ending in ZnTe, CdTe at 2.2 Å, which ranks 0.15 J/m² behind: electron barrier 0.68 eV, hole barrier 0.85 eV, dipole +0.00 eV and work of separation 1.20 J/m², with a bare ionisation energy of 5.42 eV for CdZnTe₂ and Ni–Zn nearest across (its joined cell's furthest atom, of Zn, moved 1.17 Å)", "in the same DFT with NiSi ending in Ni, NiSi at 0.8 Å, NiSi₂ at 1.2 Å, Si at 1.5 Å (the cut goes through a plane of Ni₂, and leaves it partly filled, with Ni), which ranks 0.25 J/m² behind: electron barrier 0.70 eV, hole barrier 0.83 eV, dipole +0.31 eV and work of separation 0.99 J/m², with a bare work function of 4.80 eV for NiSi and Ni–Te nearest across (its joined cell's furthest atom, of Cd, moved 0.85 Å)"], "bonding": "shortest distance across 2.44 Å (Ni–Te, the film's atom first); contacts within 1.17 times their covalent radii and 0.7 Å of both atoms' shortest: Ni–Te 6.2 per nm² at 2.44–2.66 Å, Ni–Cd 8.0 per nm² at 2.60–2.97 Å, Si–Cd 2.7 per nm² at 2.61–2.70 Å, Si–Te 1.8 per nm² at 2.75–2.77 Å", "structure": {"cell_A": [[4.431, 6.381, 0.0], [-13.292, 6.381, 0.0], [0.0, 0.0, 46.08]], "symbols": "Zn Te Cd Te Zn Te Cd Te Zn Te Cd Te Zn Te Cd Te Zn Te Cd Te Zn Te Cd Te Zn Te Cd Te Zn Te Cd Te Zn Te Cd Te Zn Te Cd Te Zn Te Cd Te Zn Te Cd Te Zn Te Cd Te Zn Te Cd Te Zn Te Cd Te Zn Te Cd Te Zn Te Cd Te Zn Te Cd Te Zn Te Cd Te Zn Te Cd Te Si Ni Si Si Ni Si Ni Ni Si Ni Si Si Ni Si Ni Ni Si Ni Si Si Ni Si Ni Ni Si Ni Si Si Ni Si Ni Ni Si Ni Si Si Ni Si Ni Ni Si Ni Si Si Ni Si Ni Ni Si Ni Si Si Ni Si Ni Ni Si Ni Si Si Ni Si Ni Ni Si Ni Si Si Ni Si Ni Ni Si Ni Si Si Ni Si Ni Ni Si Ni Si Si Ni Si Ni Ni Si Ni Si Si Ni Si Ni Ni Si Ni Si Si Ni Si Ni Ni Si Ni Si Si Ni Si Ni Ni Si Ni Si Si Ni Si Ni Ni", "substrate_atoms": 80, "positions_from_the_learned_potential_A": [[-6.65, 9.16, 7.31], [-8.86, 8.03, 6.52], [-8.86, 6.47, 8.86], [-6.65, 11.1, 9.03], [-6.65, 9.57, 11.19], [-8.86, 8.11, 11.19], [-8.86, 6.38, 13.4], [-6.65, 11.03, 13.4], [-6.65, 9.57, 15.62], [-8.86, 8.11, 15.62], [-8.86, 6.38, 17.83], [-6.65, 11.03, 17.83], [-6.65, 9.57, 20.05], [-8.86, 8.11, 20.05], [-8.94, 6.37, 22.27], [-6.61, 10.88, 22.35], [-6.79, 9.4, 24.58], [-9.03, 8.01, 24.59], [-9.84, 7.09, 27.13], [-7.14, 11.0, 26.68], [-2.22, 9.16, 7.31], [-4.43, 8.03, 6.52], [-4.43, 6.47, 8.86], [-6.65, 4.72, 9.03], [-6.65, 3.19, 11.19], [-4.43, 8.11, 11.19], [-4.43, 6.38, 13.4], [-6.65, 4.65, 13.4], [-6.65, 3.19, 15.62], [-4.43, 8.11, 15.62], [-4.43, 6.38, 17.83], [-6.65, 4.65, 17.83], [-6.65, 3.19, 20.05], [-4.43, 8.11, 20.05], [-4.51, 6.52, 22.37], [-6.67, 4.71, 22.22], [-6.71, 3.25, 24.4], [-4.44, 8.12, 24.72], [-4.01, 6.44, 27.0], [-6.35, 4.76, 26.53], [-11.08, 9.16, 7.31], [-0.0, 1.64, 6.52], [0.0, 0.09, 8.86], [2.21, 4.72, 9.03], [2.22, 3.19, 11.19], [0.0, 1.73, 11.19], [0.0, 0.0, 13.4], [2.22, 4.65, 13.4], [2.22, 3.19, 15.62], [0.0, 1.73, 15.62], [0.0, 0.0, 17.83], [2.22, 4.65, 17.83], [2.22, 3.19, 20.05], [0.0, 1.73, 20.05], [-8.73, 12.66, 22.16], [2.24, 4.75, 22.18], [2.28, 3.39, 24.4], [0.1, 1.84, 24.19], [0.17, 1.63, 26.89], [2.26, 4.97, 26.57], [-2.22, 2.78, 7.31], [-0.0, 8.03, 6.52], [0.0, 6.47, 8.86], [-2.22, 4.72, 9.03], [-2.22, 3.19, 11.19], [0.0, 8.11, 11.19], [0.0, 6.38, 13.4], [-2.22, 4.65, 13.4], [-2.22, 3.19, 15.62], [0.0, 8.11, 15.62], [0.0, 6.38, 17.83], [-2.22, 4.65, 17.83], [-2.22, 3.19, 20.05], [0.0, 8.11, 20.05], [-0.01, 6.41, 22.28], [-2.28, 4.79, 22.13], [-2.21, 3.16, 24.14], [-0.02, 8.22, 24.44], [0.27, 7.01, 26.91], [-1.61, 4.53, 26.31], [-9.49, 6.2, 39.56], [-11.01, 7.86, 39.35], [-3.51, 9.49, 39.4], [-7.16, 8.82, 39.41], [-5.63, 10.43, 39.12], [-5.88, 5.6, 39.05], [-7.94, 5.15, 38.24], [-8.75, 7.7, 37.94], [-10.9, 7.24, 37.2], [-6.56, 8.87, 37.06], [-5.13, 10.63, 36.87], [-2.78, 9.73, 36.89], [-5.78, 5.08, 36.69], [-7.37, 6.69, 36.52], [-9.51, 6.28, 35.73], [-10.33, 8.84, 35.52], [-6.6, 8.45, 34.78], [-6.7, 3.67, 34.56], [-11.18, 5.45, 34.44], [-8.84, 4.46, 34.36], [-7.41, 6.25, 34.23], [-8.99, 7.84, 34.02], [-11.16, 7.46, 33.31], [-6.1, 10.04, 33.05], [-2.33, 9.62, 32.29], [-8.35, 4.86, 32.08], [-6.91, 6.63, 31.94], [-10.48, 5.7, 31.95], [-9.04, 7.45, 31.74], [-4.74, 9.03, 31.63], [-6.88, 8.64, 30.75], [-6.17, 4.81, 30.63], [-8.33, 4.29, 29.85], [-9.9, 5.93, 29.75], [-8.43, 7.62, 29.4], [-6.11, 6.81, 29.45], [-4.64, 8.5, 29.44], [-6.18, 10.18, 29.07], [-6.84, 3.34, 28.55], [-7.72, 5.79, 28.31], [-3.58, 6.2, 39.56], [-5.1, 7.86, 39.35], [-2.04, 3.11, 39.4], [-1.25, 8.82, 39.41], [-4.15, 4.05, 39.12], [0.02, 5.6, 39.05], [-2.03, 5.15, 38.24], [-2.84, 7.7, 37.94], [-4.99, 7.24, 37.2], [-5.08, 2.49, 37.06], [-3.65, 4.25, 36.87], [-1.31, 3.35, 36.89], [0.13, 5.08, 36.69], [-1.46, 6.69, 36.52], [-3.61, 6.28, 35.73], [-4.42, 8.84, 35.52], [-0.69, 8.45, 34.78], [-0.8, 3.67, 34.56], [-5.27, 5.45, 34.44], [-2.94, 4.46, 34.36], [-1.5, 6.25, 34.23], [-3.08, 7.84, 34.02], [-5.25, 7.46, 33.32], [-4.62, 3.66, 33.05], [-0.83, 3.23, 32.25], [-2.43, 4.84, 32.09], [-1.0, 6.61, 31.94], [-4.56, 5.69, 31.93], [-3.13, 7.45, 31.74], [-3.26, 2.65, 31.62], [-0.98, 8.64, 30.78], [-0.24, 4.78, 30.53], [-2.44, 4.31, 29.85], [-4.03, 5.95, 29.69], [-2.55, 7.66, 29.37], [-0.2, 6.83, 29.52], [-3.18, 2.13, 29.42], [-4.74, 3.78, 29.1], [-0.98, 3.32, 28.5], [-1.79, 5.85, 28.34], [2.33, 6.2, 39.56], [0.8, 7.86, 39.35], [-9.42, 9.49, 39.4], [0.23, 2.44, 39.41], [1.75, 4.05, 39.12], [-7.36, 11.98, 39.05], [-9.42, 11.53, 38.24], [-1.37, 1.32, 37.94], [0.92, 7.24, 37.2], [0.82, 2.49, 37.06], [2.26, 4.25, 36.87], [-8.69, 9.73, 36.89], [-7.26, 11.46, 36.69], [0.02, 0.31, 36.52], [2.3, 6.28, 35.73], [-2.94, 2.46, 35.52], [0.78, 2.07, 34.78], [-8.18, 10.05, 34.56], [0.64, 5.45, 34.44], [2.97, 4.46, 34.36], [-8.88, 12.63, 34.23], [-1.6, 1.46, 34.02], [0.66, 7.45, 33.31], [1.29, 3.66, 33.04], [-8.25, 9.62, 32.28], [-9.83, 11.23, 32.06], [-12.83, 6.63, 31.91], [1.34, 5.68, 31.9], [-1.65, 1.07, 31.73], [-10.67, 9.01, 31.59], [0.47, 2.23, 30.68], [-7.63, 11.17, 30.62], [-9.82, 10.66, 29.83], [1.92, 5.93, 29.69], [-1.09, 1.23, 29.26], [-12.03, 6.77, 29.44], [-10.56, 8.48, 29.39], [1.19, 3.78, 28.86], [-8.31, 9.67, 28.56], [-9.13, 12.1, 28.15]], "relaxed_positions_A": [[-6.65, 9.16, 7.31], [-8.86, 8.03, 6.52], [-8.86, 6.47, 8.86], [-6.65, 11.1, 9.03], [-6.65, 9.57, 11.19], [-8.86, 8.11, 11.19], [-8.86, 6.38, 13.4], [-6.65, 11.03, 13.4], [-6.65, 9.57, 15.62], [-8.86, 8.11, 15.62], [-8.86, 6.38, 17.83], [-6.65, 11.03, 17.83], [-6.65, 9.57, 20.05], [-8.86, 8.11, 20.05], [-8.98, 6.37, 22.28], [-6.63, 10.86, 22.35], [-6.83, 9.38, 24.59], [-9.09, 8.0, 24.59], [-9.81, 7.03, 27.16], [-7.18, 11.0, 26.69], [-2.22, 9.16, 7.31], [-4.43, 8.03, 6.52], [-4.43, 6.47, 8.86], [-6.65, 4.72, 9.03], [-6.65, 3.19, 11.19], [-4.43, 8.11, 11.19], [-4.43, 6.38, 13.4], [-6.65, 4.65, 13.4], [-6.65, 3.19, 15.62], [-4.43, 8.11, 15.62], [-4.43, 6.38, 17.83], [-6.65, 4.65, 17.83], [-6.65, 3.19, 20.05], [-4.43, 8.11, 20.05], [-4.52, 6.52, 22.39], [-6.7, 4.73, 22.2], [-6.8, 3.25, 24.37], [-4.49, 8.09, 24.73], [-4.02, 6.36, 27.0], [-6.44, 4.74, 26.5], [-11.08, 9.16, 7.31], [-0.0, 1.64, 6.52], [0.0, 0.09, 8.86], [2.21, 4.72, 9.03], [2.22, 3.19, 11.19], [0.0, 1.73, 11.19], [0.0, 0.0, 13.4], [2.22, 4.65, 13.4], [2.22, 3.19, 15.62], [0.0, 1.73, 15.62], [0.0, 0.0, 17.83], [2.22, 4.65, 17.83], [2.22, 3.19, 20.05], [0.0, 1.73, 20.05], [-8.75, 12.64, 22.15], [2.22, 4.75, 22.18], [2.26, 3.42, 24.44], [0.08, 1.87, 24.12], [-0.1, 1.56, 26.8], [2.23, 5.07, 26.59], [-2.22, 2.78, 7.31], [-0.0, 8.03, 6.52], [0.0, 6.47, 8.86], [-2.22, 4.72, 9.03], [-2.22, 3.19, 11.19], [0.0, 8.11, 11.19], [0.0, 6.38, 13.4], [-2.22, 4.65, 13.4], [-2.22, 3.19, 15.62], [0.0, 8.11, 15.62], [0.0, 6.38, 17.83], [-2.22, 4.65, 17.83], [-2.22, 3.19, 20.05], [0.0, 8.11, 20.05], [-0.01, 6.41, 22.3], [-2.29, 4.81, 22.13], [-2.26, 3.19, 24.16], [-0.07, 8.25, 24.42], [0.23, 7.21, 26.97], [-1.46, 4.51, 26.31], [-9.47, 6.2, 39.59], [-10.99, 7.85, 39.37], [-3.49, 9.49, 39.42], [-7.13, 8.81, 39.43], [-5.61, 10.42, 39.14], [-5.86, 5.6, 39.08], [-7.92, 5.14, 38.26], [-8.73, 7.69, 37.96], [-10.88, 7.23, 37.22], [-6.54, 8.86, 37.08], [-5.1, 10.63, 36.89], [-2.76, 9.72, 36.91], [-5.76, 5.08, 36.71], [-7.35, 6.68, 36.54], [-9.49, 6.27, 35.75], [-10.3, 8.83, 35.55], [-6.58, 8.44, 34.8], [-6.68, 3.66, 34.59], [-11.15, 5.44, 34.46], [-8.82, 4.46, 34.38], [-7.39, 6.24, 34.26], [-8.97, 7.84, 34.04], [-11.14, 7.46, 33.34], [-6.08, 10.03, 33.08], [-2.31, 9.62, 32.29], [-8.31, 4.86, 32.11], [-6.88, 6.64, 31.95], [-10.44, 5.69, 31.98], [-9.03, 7.45, 31.74], [-4.74, 9.01, 31.64], [-6.86, 8.65, 30.76], [-6.13, 4.82, 30.65], [-8.28, 4.29, 29.87], [-9.89, 5.92, 29.77], [-8.42, 7.63, 29.4], [-6.09, 6.82, 29.44], [-4.61, 8.5, 29.48], [-6.12, 10.19, 29.09], [-6.76, 3.37, 28.57], [-7.72, 5.8, 28.34], [-3.56, 6.2, 39.59], [-5.08, 7.85, 39.37], [-2.02, 3.11, 39.42], [-1.23, 8.81, 39.43], [-4.13, 4.04, 39.14], [0.04, 5.6, 39.08], [-2.01, 5.14, 38.26], [-2.82, 7.69, 37.96], [-4.97, 7.23, 37.22], [-5.06, 2.48, 37.08], [-3.63, 4.25, 36.89], [-1.28, 3.34, 36.91], [0.15, 5.08, 36.71], [-1.44, 6.68, 36.54], [-3.58, 6.27, 35.75], [-4.4, 8.83, 35.55], [-0.67, 8.44, 34.8], [-0.78, 3.66, 34.59], [-5.25, 5.44, 34.46], [-2.91, 4.46, 34.38], [-1.48, 6.24, 34.26], [-3.06, 7.84, 34.04], [-5.22, 7.46, 33.36], [-4.59, 3.64, 33.06], [-0.82, 3.22, 32.26], [-2.39, 4.85, 32.12], [-0.97, 6.61, 31.95], [-4.52, 5.69, 31.95], [-3.11, 7.45, 31.73], [-3.24, 2.64, 31.62], [-0.96, 8.64, 30.78], [-0.22, 4.78, 30.55], [-2.4, 4.31, 29.85], [-4.01, 5.94, 29.69], [-2.53, 7.67, 29.29], [-0.19, 6.81, 29.51], [-3.16, 2.11, 29.44], [-4.69, 3.78, 29.1], [-0.93, 3.32, 28.52], [-1.78, 5.85, 28.32], [2.35, 6.2, 39.59], [0.83, 7.85, 39.37], [-9.4, 9.49, 39.42], [0.25, 2.43, 39.43], [1.78, 4.04, 39.14], [-7.34, 11.98, 39.08], [-9.39, 11.52, 38.26], [-1.34, 1.31, 37.96], [0.94, 7.23, 37.22], [0.85, 2.48, 37.08], [2.28, 4.25, 36.89], [-8.67, 9.72, 36.91], [-7.24, 11.46, 36.71], [0.04, 0.3, 36.54], [2.32, 6.27, 35.75], [-2.92, 2.45, 35.55], [0.81, 2.06, 34.8], [-8.16, 10.04, 34.59], [0.66, 5.44, 34.46], [2.99, 4.46, 34.38], [-8.86, 12.62, 34.26], [-1.58, 1.46, 34.04], [0.67, 7.45, 33.33], [1.31, 3.64, 33.06], [-8.22, 9.6, 32.29], [-9.78, 11.22, 32.1], [-12.8, 6.64, 31.93], [1.38, 5.66, 31.92], [-1.64, 1.06, 31.74], [-10.67, 9.0, 31.59], [0.48, 2.24, 30.67], [-7.59, 11.18, 30.65], [-9.78, 10.65, 29.85], [1.94, 5.9, 29.7], [-1.08, 1.22, 29.27], [-12.01, 6.77, 29.42], [-10.54, 8.48, 29.41], [1.23, 3.78, 28.84], [-8.22, 9.68, 28.62], [-9.12, 12.1, 28.15]], "largest_force_eV_per_A": 0.033}, "notes_on_the_results": {"warnings": ["The joined cell has rearranged, moving an atom of Cd in CdZnTe₂ by 1.6 Å, and another search could end elsewhere."]}, "run_times": ["structure search with the learned potential PET-MAD and D3 (200 atoms): 783 s on 16 vCPUs (AMD EPYC).", "r²SCAN+rVV10 potentials and edges of a bulk crystal in our DFT code (4 atoms): 5 s on 16 vCPUs (AMD EPYC).", "HSE06 band edges of a bulk crystal in our DFT code (4 atoms): 8 s on 16 vCPUs (AMD EPYC).", "r²SCAN+rVV10 relaxation of a slab in our DFT code, 7 runs (80 to 200 atoms): 81 to 1,043 s each on 16 vCPUs (AMD EPYC, Intel Xeon).", "r²SCAN+rVV10 single point of a slab in our DFT code, 7 runs (80 to 200 atoms): 57 to 697 s each on 16 vCPUs (AMD EPYC)."]}